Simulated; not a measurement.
{"series": "Selective deposition: each precursor on a layer of AcOH [acetic acid] on amorphous SiO₂ with 4.1 OH per nm²", "what_changes": "the precursor", "about": "These values are gathered from the members' own records, and the series may have further members that aren't given here. A pair of members is compared in the methods that have both. The methods disagree on it if two put it in opposite orders, each by more than any stated margin, and it's otherwise too close to tell if one is within that margin. Signs are counted likewise. A percentage is null where the mean size is within the margin. Agreement between methods doesn't show that they're right.", "quantities": [{"quantity": "the whole precursor's adsorption energy on the full layer, in eV", "methods_and_checks": ["Plane-wave PAW DFT on slabs in the DFT code. Learned potentials proposed the structures, r²SCAN+rVV10 converged them, and any other method is a single point on those. Energies have no zero-point terms. Each member has the fastest of its searched reactions, by transition-state theory at 250 °C and 10 Pa, so the sort can change along the series. A product can fall back until its by-product leaves, or until a further step uses it up, which is assumed to take a second. An H atom that splits off an arriving molecule on a metal is assumed not to return. The layer is one packing in a small periodic cell, on an ideal slab, and a missing molecule repeats in every cell. A real layer has a range of gaps, and boundaries and dirt, and can spread aside to make room. A co-reactant can also change it, as by hydrolysing a silane's remaining ligands. So these numbers don't say whether a real film grows. No barrier in a layer has been checked against a measurement. Forty cases on layers were searched again, from another seed and with twice the effort. In r²SCAN+rVV10, 76 bound states moved by 0.06 eV on average (5% of the binding), and three were lower by 0.2 to 0.9 eV. 126 reactions' tops moved by 0.15 eV (13% of their mean distance from the gas's level): 12 were lower by 0.2 to 1.3 eV, and 14 higher by 0.2 to 1.0. So the fastest rate at 250 °C moved over a hundredfold on 17 of 75 faces. Both searches share their potentials and their rules for sites, and can miss the same path. These are calculated steps on ideal slabs, and no forecast of whether or where a film grows, even where the methods agree. A rule that we built on such steps called 22 of 50 published cases of selective deposition rightly (44%), where always saying “no selectivity” gets 25."], "members": [{"member": "AlMe₂(OiPr) [isopropoxodimethylaluminium]", "r²SCAN+rVV10": -1.46, "rev-vdW-DF2": -1.27, "optB88-vdW": -1.53, "HSE06-D3(BJ)": -1.44, "ωB97M-V": -1.46}, {"member": "AlMe₃ [trimethylaluminium]", "r²SCAN+rVV10": -1.25, "rev-vdW-DF2": -1.06, "optB88-vdW": -1.25, "HSE06-D3(BJ)": -1.18, "ωB97M-V": -1.23}, {"member": "CoCp(CO)₂ [dicarbonyl(cyclopentadienyl)cobalt]", "r²SCAN+rVV10": -0.69, "rev-vdW-DF2": -0.56, "optB88-vdW": -0.82, "HSE06-D3(BJ)": -0.66, "ωB97M-V": -0.72}, {"member": "Hf(NEtMe)₄ [tetrakis(ethylmethylamido)hafnium]", "r²SCAN+rVV10": -1.02, "rev-vdW-DF2": -0.86, "ωB97M-V": -1.09}, {"member": "Hf(NMe₂)₄ [tetrakis(dimethylamido)hafnium]", "r²SCAN+rVV10": -1.08, "rev-vdW-DF2": -0.83, "optB88-vdW": -1.27, "ωB97M-V": -1.18}, {"member": "Hf(NO₃)₄ [tetrakis(nitrato)hafnium]", "r²SCAN+rVV10": -1.52, "rev-vdW-DF2": -1.26, "optB88-vdW": -1.59, "HSE06-D3(BJ)": -1.32, "ωB97M-V": -1.55}, {"member": "Hf(OiPr)₄ [tetraisopropoxohafnium]", "r²SCAN+rVV10": -1.66, "rev-vdW-DF2": -1.34, "optB88-vdW": -1.94, "HSE06-D3(BJ)": -1.44, "ωB97M-V": -1.86}, {"member": "Hf(OtBu)₄ [tetrakis(tert-butoxo)hafnium]", "r²SCAN+rVV10": -1.23, "optB88-vdW": -1.58, "HSE06-D3(BJ)": -1.18, "ωB97M-V": -1.35}, {"member": "HfCl₄ [hafnium tetrachloride]", "r²SCAN+rVV10": -1.36, "rev-vdW-DF2": -1.12, "optB88-vdW": -1.37, "HSE06-D3(BJ)": -1.37, "ωB97M-V": -1.45}, {"member": "HfCp(NMe₂)₃ [(cyclopentadienyl)tris(dimethylamido)hafnium]", "r²SCAN+rVV10": -0.79, "rev-vdW-DF2": -0.7, "optB88-vdW": -1.02, "HSE06-D3(BJ)": -0.82, "ωB97M-V": -0.87}, {"member": "HfCp(OMe)₃ [(cyclopentadienyl)trimethoxohafnium]", "r²SCAN+rVV10": -0.86, "rev-vdW-DF2": -0.65, "optB88-vdW": -1.03, "HSE06-D3(BJ)": -0.75, "ωB97M-V": -0.93}, {"member": "HfCpCl₃ [trichloro(cyclopentadienyl)hafnium]", "r²SCAN+rVV10": -0.92, "rev-vdW-DF2": -0.78, "optB88-vdW": -1.05, "ωB97M-V": -1.01}, {"member": "HfCp₂Cl₂ [dichlorobis(cyclopentadienyl)hafnium]", "r²SCAN+rVV10": -0.94, "rev-vdW-DF2": -0.84, "optB88-vdW": -1.17, "HSE06-D3(BJ)": -1.02, "ωB97M-V": -1.05}, {"member": "HfCp₂Me₂ [bis(cyclopentadienyl)dimethylhafnium]", "r²SCAN+rVV10": -0.8, "rev-vdW-DF2": -0.69, "optB88-vdW": -1.02, "HSE06-D3(BJ)": -0.8, "ωB97M-V": -0.9}, {"member": "HfI₄ [hafnium tetraiodide]", "r²SCAN+rVV10": -1.51, "rev-vdW-DF2": -1.22, "optB88-vdW": -1.5, "HSE06-D3(BJ)": -1.72, "ωB97M-V": -1.71}, {"member": "Mo(CO)₆ [hexacarbonylmolybdenum]", "r²SCAN+rVV10": -0.7, "rev-vdW-DF2": -0.55, "optB88-vdW": -0.85, "HSE06-D3(BJ)": -0.73, "ωB97M-V": -0.75}, {"member": "Mo(C₆H₆)₂ [bis(benzene)molybdenum]", "r²SCAN+rVV10": -0.7, "rev-vdW-DF2": -0.63, "optB88-vdW": -0.9, "HSE06-D3(BJ)": -0.75}, {"member": "Mo(NtBu)₂(NMe₂)₂ [bis(tert-butylimido)bis(dimethylamido)molybdenum]", "r²SCAN+rVV10": -0.88, "rev-vdW-DF2": -0.77, "optB88-vdW": -1.18, "HSE06-D3(BJ)": -0.93}, {"member": "Mo(PhEt)₂ [bis(ethylbenzene)molybdenum]", "r²SCAN+rVV10": -0.7, "rev-vdW-DF2": -0.56, "optB88-vdW": -0.98, "HSE06-D3(BJ)": -0.74}, {"member": "Mo(cht)(CO)₃ [tricarbonyl(cycloheptatriene)molybdenum]", "r²SCAN+rVV10": -0.75, "rev-vdW-DF2": -0.64, "optB88-vdW": -0.95, "HSE06-D3(BJ)": -0.78, "ωB97M-V": -0.81}, {"member": "MoCl₅ [molybdenum pentachloride]", "r²SCAN+rVV10": -1.18, "optB88-vdW": -1.22, "HSE06-D3(BJ)": -1.16}, {"member": "MoCp₂H₂ [bis(cyclopentadienyl)dihydridomolybdenum]", "r²SCAN+rVV10": -0.75, "rev-vdW-DF2": -0.67, "optB88-vdW": -0.95, "HSE06-D3(BJ)": -0.79, "ωB97M-V": -0.83}, {"member": "MoOCl₄ [tetrachlorooxomolybdenum]", "r²SCAN+rVV10": -1.01, "rev-vdW-DF2": -0.85, "optB88-vdW": -1.11, "HSE06-D3(BJ)": -1.04}, {"member": "MoO₂Br₂ [dibromodioxomolybdenum]", "r²SCAN+rVV10": -0.89, "rev-vdW-DF2": -0.66, "HSE06-D3(BJ)": -0.93, "ωB97M-V": -0.96}, {"member": "MoO₂Cl₂ [dichlorodioxomolybdenum]", "r²SCAN+rVV10": -0.81, "rev-vdW-DF2": -0.61, "optB88-vdW": -0.81, "HSE06-D3(BJ)": -0.8, "ωB97M-V": -0.81}, {"member": "Ru(C₆H₆)(chd) [(benzene)(1,3-cyclohexadiene)ruthenium]", "r²SCAN+rVV10": -0.74, "rev-vdW-DF2": -0.66, "optB88-vdW": -0.96, "HSE06-D3(BJ)": -0.79}, {"member": "Ru(EtCp)(NC₄H₄) [(ethylcyclopentadienyl)(pyrrolyl)ruthenium]", "r²SCAN+rVV10": -0.75, "rev-vdW-DF2": -0.63, "HSE06-D3(BJ)": -0.76, "ωB97M-V": -0.86}, {"member": "Ru(EtCp)(dmpd) [(2,4-dimethylpentadienyl)(ethylcyclopentadienyl)ruthenium]", "r²SCAN+rVV10": -0.74, "rev-vdW-DF2": -0.67, "optB88-vdW": -1.05, "HSE06-D3(BJ)": -0.8, "ωB97M-V": -0.87}, {"member": "Ru(EtCp)₂ [bis(ethylcyclopentadienyl)ruthenium]", "r²SCAN+rVV10": -0.81, "rev-vdW-DF2": -0.74, "optB88-vdW": -1.14, "HSE06-D3(BJ)": -0.85, "ωB97M-V": -0.93}, {"member": "Ru(PhEt)(Et-chd) [(1-ethyl-1,4-cyclohexadiene)(ethylbenzene)ruthenium]", "r²SCAN+rVV10": -0.82, "rev-vdW-DF2": -0.71, "optB88-vdW": -1.08, "HSE06-D3(BJ)": -0.85}, {"member": "Ru(acac)₂(CO)₂ [bis(acetylacetonato)dicarbonylruthenium]", "r²SCAN+rVV10": -1.06, "rev-vdW-DF2": -0.9, "optB88-vdW": -1.41, "HSE06-D3(BJ)": -1.06, "ωB97M-V": -1.19}, {"member": "Ru(acac)₃ [tris(acetylacetonato)ruthenium]", "r²SCAN+rVV10": -1.28, "rev-vdW-DF2": -1.08, "optB88-vdW": -1.71, "HSE06-D3(BJ)": -1.26}, {"member": "Ru(chd)(CO)₃ [tricarbonyl(1,3-cyclohexadiene)ruthenium]", "r²SCAN+rVV10": -0.73, "rev-vdW-DF2": -0.63, "optB88-vdW": -0.94, "HSE06-D3(BJ)": -0.75, "ωB97M-V": -0.8}, {"member": "Ru(dmbd)(CO)₃ [tricarbonyl(2,3-dimethylbutadiene)ruthenium]", "r²SCAN+rVV10": -0.78, "rev-vdW-DF2": -0.64, "HSE06-D3(BJ)": -0.78, "ωB97M-V": -0.84}, {"member": "Ru(tmm)(CO)₃ [tricarbonyl(trimethylenemethane)ruthenium]", "r²SCAN+rVV10": -0.61, "rev-vdW-DF2": -0.54, "optB88-vdW": -0.8, "HSE06-D3(BJ)": -0.64, "ωB97M-V": -0.66}, {"member": "RuCpEt(CO)₂ [dicarbonyl(cyclopentadienyl)(ethyl)ruthenium]", "r²SCAN+rVV10": -0.73, "rev-vdW-DF2": -0.65, "optB88-vdW": -0.95, "HSE06-D3(BJ)": -0.75, "ωB97M-V": -0.79}, {"member": "RuCp₂ [bis(cyclopentadienyl)ruthenium]", "r²SCAN+rVV10": -0.68, "rev-vdW-DF2": -0.59, "optB88-vdW": -0.86, "HSE06-D3(BJ)": -0.7, "ωB97M-V": -0.75}, {"member": "RuO₄ [ruthenium tetroxide]", "r²SCAN+rVV10": -0.6, "rev-vdW-DF2": -0.44, "optB88-vdW": -0.63}, {"member": "Ta(NMe₂)₅ [pentakis(dimethylamido)tantalum]", "r²SCAN+rVV10": -0.79, "rev-vdW-DF2": -0.59, "optB88-vdW": -1.04, "HSE06-D3(BJ)": -0.7, "ωB97M-V": -0.9}, {"member": "Ti(NMe₂)₄ [tetrakis(dimethylamido)titanium]", "r²SCAN+rVV10": -0.73, "rev-vdW-DF2": -0.62, "optB88-vdW": -0.98, "HSE06-D3(BJ)": -0.75, "ωB97M-V": -0.82}, {"member": "TiCl₄ [titanium tetrachloride]", "r²SCAN+rVV10": -0.85, "rev-vdW-DF2": -0.66, "optB88-vdW": -0.88, "HSE06-D3(BJ)": -0.87, "ωB97M-V": -0.87}, {"member": "WCl₅ [tungsten pentachloride]", "rev-vdW-DF2": -1.08, "optB88-vdW": -1.33, "HSE06-D3(BJ)": -1.27}, {"member": "WF₆ [tungsten hexafluoride]", "r²SCAN+rVV10": -0.45, "rev-vdW-DF2": -0.32, "optB88-vdW": -0.51, "HSE06-D3(BJ)": -0.46, "ωB97M-V": -0.43}, {"member": "Zr(NMe₂)₄ [tetrakis(dimethylamido)zirconium]", "r²SCAN+rVV10": -1.09, "rev-vdW-DF2": -0.87, "optB88-vdW": -1.29, "HSE06-D3(BJ)": -1.0, "ωB97M-V": -1.18}]}, {"quantity": "the energy of the fastest reaction's top on the full layer, from the reactants, in eV"}, {"quantity": "the whole precursor's adsorption energy on the layer with one molecule missing, in eV", "methods_and_checks": ["Plane-wave PAW DFT on slabs in the DFT code. Learned potentials proposed the structures, r²SCAN+rVV10 converged them, and any other method is a single point on those. Energies have no zero-point terms. Each member has the fastest of its searched reactions, by transition-state theory at 250 °C and 10 Pa, so the sort can change along the series. A product can fall back until its by-product leaves, or until a further step uses it up, which is assumed to take a second. An H atom that splits off an arriving molecule on a metal is assumed not to return. The layer is one packing in a small periodic cell, on an ideal slab, and a missing molecule repeats in every cell. A real layer has a range of gaps, and boundaries and dirt, and can spread aside to make room. A co-reactant can also change it, as by hydrolysing a silane's remaining ligands. So these numbers don't say whether a real film grows. No barrier in a layer has been checked against a measurement. Forty cases on layers were searched again, from another seed and with twice the effort. In r²SCAN+rVV10, 76 bound states moved by 0.06 eV on average (5% of the binding), and three were lower by 0.2 to 0.9 eV. 126 reactions' tops moved by 0.15 eV (13% of their mean distance from the gas's level): 12 were lower by 0.2 to 1.3 eV, and 14 higher by 0.2 to 1.0. So the fastest rate at 250 °C moved over a hundredfold on 17 of 75 faces. Both searches share their potentials and their rules for sites, and can miss the same path. These are calculated steps on ideal slabs, and no forecast of whether or where a film grows, even where the methods agree. A rule that we built on such steps called 22 of 50 published cases of selective deposition rightly (44%), where always saying “no selectivity” gets 25."], "members": [{"member": "AlMe₂(OiPr) [isopropoxodimethylaluminium]", "r²SCAN+rVV10": -1.44, "rev-vdW-DF2": -1.25, "optB88-vdW": -1.47, "HSE06-D3(BJ)": -1.38, "ωB97M-V": -1.43}, {"member": "AlMe₃ [trimethylaluminium]", "r²SCAN+rVV10": -1.13, "rev-vdW-DF2": -0.96, "optB88-vdW": -1.13, "HSE06-D3(BJ)": -1.06, "ωB97M-V": -1.11}, {"member": "CoCp(CO)₂ [dicarbonyl(cyclopentadienyl)cobalt]", "r²SCAN+rVV10": -0.69, "rev-vdW-DF2": -0.61, "optB88-vdW": -0.81, "HSE06-D3(BJ)": -0.68}, {"member": "Hf(NEtMe)₄ [tetrakis(ethylmethylamido)hafnium]", "rev-vdW-DF2": -0.8, "optB88-vdW": -1.22, "HSE06-D3(BJ)": -0.89, "ωB97M-V": -1.02}, {"member": "Hf(NMe₂)₄ [tetrakis(dimethylamido)hafnium]", "r²SCAN+rVV10": -1.01, "rev-vdW-DF2": -0.78, "optB88-vdW": -1.18, "HSE06-D3(BJ)": -0.89, "ωB97M-V": -1.08}, {"member": "Hf(NO₃)₄ [tetrakis(nitrato)hafnium]", "r²SCAN+rVV10": -1.49, "rev-vdW-DF2": -1.21, "optB88-vdW": -1.5, "HSE06-D3(BJ)": -1.24, "ωB97M-V": -1.5}, {"member": "Hf(OiPr)₄ [tetraisopropoxohafnium]", "r²SCAN+rVV10": -1.73, "rev-vdW-DF2": -1.44, "optB88-vdW": -1.98, "HSE06-D3(BJ)": -1.58, "ωB97M-V": -1.9}, {"member": "Hf(OtBu)₄ [tetrakis(tert-butoxo)hafnium]", "r²SCAN+rVV10": -1.13, "rev-vdW-DF2": -0.92, "optB88-vdW": -1.45, "HSE06-D3(BJ)": -1.09, "ωB97M-V": -1.22}, {"member": "HfCl₄ [hafnium tetrachloride]", "r²SCAN+rVV10": -1.27, "rev-vdW-DF2": -1.01, "optB88-vdW": -1.25, "HSE06-D3(BJ)": -1.24, "ωB97M-V": -1.35}, {"member": "HfCp(NMe₂)₃ [(cyclopentadienyl)tris(dimethylamido)hafnium]", "r²SCAN+rVV10": -0.92, "rev-vdW-DF2": -0.8, "optB88-vdW": -1.21, "ωB97M-V": -1.02}, {"member": "HfCp(OMe)₃ [(cyclopentadienyl)trimethoxohafnium]", "r²SCAN+rVV10": -1.16, "rev-vdW-DF2": -0.9, "optB88-vdW": -1.28, "HSE06-D3(BJ)": -1.04, "ωB97M-V": -1.29}, {"member": "HfCpCl₃ [trichloro(cyclopentadienyl)hafnium]", "r²SCAN+rVV10": -0.94, "rev-vdW-DF2": -0.78, "optB88-vdW": -1.02, "HSE06-D3(BJ)": -0.96, "ωB97M-V": -1.03}, {"member": "HfCp₂Cl₂ [dichlorobis(cyclopentadienyl)hafnium]", "r²SCAN+rVV10": -0.95, "rev-vdW-DF2": -0.88, "optB88-vdW": -1.21, "HSE06-D3(BJ)": -1.09, "ωB97M-V": -1.07}, {"member": "HfCp₂Me₂ [bis(cyclopentadienyl)dimethylhafnium]", "r²SCAN+rVV10": -0.78, "rev-vdW-DF2": -0.69, "optB88-vdW": -1.02, "HSE06-D3(BJ)": -0.85, "ωB97M-V": -0.89}, {"member": "HfI₄ [hafnium tetraiodide]", "r²SCAN+rVV10": -1.39, "rev-vdW-DF2": -1.11, "optB88-vdW": -1.37, "HSE06-D3(BJ)": -1.59, "ωB97M-V": -1.58}, {"member": "Mo(CO)₆ [hexacarbonylmolybdenum]", "r²SCAN+rVV10": -0.65, "rev-vdW-DF2": -0.51, "optB88-vdW": -0.78, "HSE06-D3(BJ)": -0.65, "ωB97M-V": -0.68}, {"member": "Mo(C₆H₆)₂ [bis(benzene)molybdenum]", "rev-vdW-DF2": -0.5, "optB88-vdW": -0.79, "HSE06-D3(BJ)": -0.57}, {"member": "Mo(NtBu)₂(NMe₂)₂ [bis(tert-butylimido)bis(dimethylamido)molybdenum]", "r²SCAN+rVV10": -0.95, "rev-vdW-DF2": -0.81, "HSE06-D3(BJ)": -1.03, "ωB97M-V": -1.06}, {"member": "Mo(PhEt)₂ [bis(ethylbenzene)molybdenum]", "r²SCAN+rVV10": -0.67, "rev-vdW-DF2": -0.57, "optB88-vdW": -0.95, "HSE06-D3(BJ)": -0.72}, {"member": "Mo(cht)(CO)₃ [tricarbonyl(cycloheptatriene)molybdenum]", "r²SCAN+rVV10": -0.78, "rev-vdW-DF2": -0.69, "optB88-vdW": -1.0, "HSE06-D3(BJ)": -0.85, "ωB97M-V": -0.83}, {"member": "MoCl₅ [molybdenum pentachloride]", "r²SCAN+rVV10": -1.14, "rev-vdW-DF2": -0.94, "optB88-vdW": -1.15, "HSE06-D3(BJ)": -1.1}, {"member": "MoCp₂H₂ [bis(cyclopentadienyl)dihydridomolybdenum]", "r²SCAN+rVV10": -0.67, "rev-vdW-DF2": -0.59, "optB88-vdW": -0.85, "HSE06-D3(BJ)": -0.69, "ωB97M-V": -0.74}, {"member": "MoOCl₄ [tetrachlorooxomolybdenum]", "rev-vdW-DF2": -0.8, "optB88-vdW": -1.01, "HSE06-D3(BJ)": -0.98}, {"member": "MoO₂Br₂ [dibromodioxomolybdenum]", "r²SCAN+rVV10": -0.84, "rev-vdW-DF2": -0.63, "optB88-vdW": -0.85, "ωB97M-V": -0.89}, {"member": "MoO₂Cl₂ [dichlorodioxomolybdenum]", "r²SCAN+rVV10": -0.84, "rev-vdW-DF2": -0.63, "optB88-vdW": -0.84, "HSE06-D3(BJ)": -0.86, "ωB97M-V": -0.86}, {"member": "Ru(C₆H₆)(chd) [(benzene)(1,3-cyclohexadiene)ruthenium]", "r²SCAN+rVV10": -0.74, "rev-vdW-DF2": -0.68, "optB88-vdW": -0.93, "HSE06-D3(BJ)": -0.8}, {"member": "Ru(EtCp)(NC₄H₄) [(ethylcyclopentadienyl)(pyrrolyl)ruthenium]", "r²SCAN+rVV10": -1.02, "rev-vdW-DF2": -1.03, "optB88-vdW": -1.31, "HSE06-D3(BJ)": -1.14, "ωB97M-V": -1.05}, {"member": "Ru(EtCp)(dmpd) [(2,4-dimethylpentadienyl)(ethylcyclopentadienyl)ruthenium]", "r²SCAN+rVV10": -0.77, "rev-vdW-DF2": -0.71, "optB88-vdW": -1.06, "HSE06-D3(BJ)": -0.86, "ωB97M-V": -0.89}, {"member": "Ru(EtCp)₂ [bis(ethylcyclopentadienyl)ruthenium]", "r²SCAN+rVV10": -0.76, "rev-vdW-DF2": -0.69, "optB88-vdW": -1.03, "HSE06-D3(BJ)": -0.85, "ωB97M-V": -0.85}, {"member": "Ru(PhEt)(Et-chd) [(1-ethyl-1,4-cyclohexadiene)(ethylbenzene)ruthenium]", "r²SCAN+rVV10": -0.81, "rev-vdW-DF2": -0.75, "optB88-vdW": -1.16, "HSE06-D3(BJ)": -0.9}, {"member": "Ru(acac)₂(CO)₂ [bis(acetylacetonato)dicarbonylruthenium]", "rev-vdW-DF2": -0.9, "optB88-vdW": -1.28, "HSE06-D3(BJ)": -1.07, "ωB97M-V": -1.07}, {"member": "Ru(acac)₃ [tris(acetylacetonato)ruthenium]", "r²SCAN+rVV10": -1.21, "rev-vdW-DF2": -1.03, "optB88-vdW": -1.61, "HSE06-D3(BJ)": -1.19}, {"member": "Ru(chd)(CO)₃ [tricarbonyl(1,3-cyclohexadiene)ruthenium]", "r²SCAN+rVV10": -0.7, "rev-vdW-DF2": -0.57, "optB88-vdW": -0.87, "HSE06-D3(BJ)": -0.7, "ωB97M-V": -0.75}, {"member": "Ru(dmbd)(CO)₃ [tricarbonyl(2,3-dimethylbutadiene)ruthenium]", "r²SCAN+rVV10": -0.74, "rev-vdW-DF2": -0.65, "HSE06-D3(BJ)": -0.76, "ωB97M-V": -0.78}, {"member": "Ru(tmm)(CO)₃ [tricarbonyl(trimethylenemethane)ruthenium]", "r²SCAN+rVV10": -0.65, "rev-vdW-DF2": -0.53, "optB88-vdW": -0.79, "HSE06-D3(BJ)": -0.65, "ωB97M-V": -0.69}, {"member": "RuCpEt(CO)₂ [dicarbonyl(cyclopentadienyl)(ethyl)ruthenium]", "r²SCAN+rVV10": -0.75, "rev-vdW-DF2": -0.62, "HSE06-D3(BJ)": -0.74, "ωB97M-V": -0.8}, {"member": "RuCp₂ [bis(cyclopentadienyl)ruthenium]", "r²SCAN+rVV10": -0.61, "rev-vdW-DF2": -0.55, "optB88-vdW": -0.83, "HSE06-D3(BJ)": -0.69, "ωB97M-V": -0.7}, {"member": "RuO₄ [ruthenium tetroxide]", "r²SCAN+rVV10": -0.55, "rev-vdW-DF2": -0.37, "optB88-vdW": -0.56, "HSE06-D3(BJ)": -0.54}, {"member": "Ta(NMe₂)₅ [pentakis(dimethylamido)tantalum]", "r²SCAN+rVV10": -0.81, "rev-vdW-DF2": -0.72, "optB88-vdW": -1.13, "HSE06-D3(BJ)": -0.89, "ωB97M-V": -0.9}, {"member": "Ti(NMe₂)₄ [tetrakis(dimethylamido)titanium]", "r²SCAN+rVV10": -0.81, "rev-vdW-DF2": -0.71, "optB88-vdW": -1.09, "HSE06-D3(BJ)": -0.86, "ωB97M-V": -0.88}, {"member": "TiCl₄ [titanium tetrachloride]", "r²SCAN+rVV10": -0.86, "rev-vdW-DF2": -0.67, "optB88-vdW": -0.84, "HSE06-D3(BJ)": -0.83, "ωB97M-V": -0.87}, {"member": "WCl₅ [tungsten pentachloride]", "r²SCAN+rVV10": -1.29, "rev-vdW-DF2": -1.09, "optB88-vdW": -1.29, "HSE06-D3(BJ)": -1.27}, {"member": "WF₆ [tungsten hexafluoride]", "r²SCAN+rVV10": -0.4, "rev-vdW-DF2": -0.25, "optB88-vdW": -0.52, "HSE06-D3(BJ)": -0.42, "ωB97M-V": -0.38}, {"member": "Zr(NMe₂)₄ [tetrakis(dimethylamido)zirconium]", "r²SCAN+rVV10": -1.01, "rev-vdW-DF2": -0.8, "optB88-vdW": -1.2, "ωB97M-V": -1.08}]}, {"quantity": "the energy of the fastest reaction's top on the layer with one molecule missing, from the reactants, in eV"}]}